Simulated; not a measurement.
{"film": "amorphous In–Ga–Zn oxide (In:Ga:Zn = 3:1:1)", "defect": "an oxygen vacancy", "series": "Oxygen vacancies in amorphous In–Ga–Zn oxide (In:Ga:Zn = 3:1:1), from site to site", "method": "Plane-wave PAW DFT in our DFT code, at the one k-point (¼, ¼, ¼) and at the film's own fixed lattice. r²SCAN found the structures, with the middle of a smooth cutoff at 330 eV in the searches and then at 540 eV. HSE06, DD-PBE0 and HISS are single points at those structures, at 510 eV. DD-PBE0 has 1/ε∞ = 0.26 of exact exchange, by the film's calculated ε∞, and HISS is a double range-separated hybrid. An even number of electrons was relaxed without spin, and then tested for a lower magnetic state in r²SCAN, but in the hybrids only at saddles with a narrow gap. \"HSE06, relaxed\" is no single point, but has each structure converged again in HSE06. At each charge DFT relaxed starting structures about the site, and for a full shell that stayed there a learned potential proposed more. The lowest form at the site was taken, which needn't be the lowest in the cell. Where hops were searched, it then settled, step by step, into any lower minimum that it reaches with its electrons kept, either over less than 0.2 eV or, if that minimum is no hop away, by a way no higher than its lowest hop. Values are for the settled form unless they say otherwise. A vacancy lies at that O site of the perfect film which is left over when all O are matched to those by the least movement, so it can move while trapped electrons stay on some of the same metals. An ionised one often settles at another site, and its main level then includes that move. Annealing, which wasn't done, would let an ionised one find lower sites and the glass close up further about it, and so raise its levels. A hop moves an O or H by over 1.5 Å to another site, or changes what an H is bonded to. It keeps any trapped electrons at every minimum and saddle on its way, and in r²SCAN has a barrier back of at least 0.15 eV. Its barrier is r²SCAN's highest saddle over the start, with no zero-point energy or correction for images. Where it has several, those within 0.1 eV of that one were tested too, and some lower ones, as where its prefactor is large. Its rate adds the waiting time over any of them that lengthens the wait by a quarter or more in some method. An untested one may still be the slowest. A rate is along that one way, and counts no time in any minimum but the start. A hop's end may fall further. A single hop may be undone, so these aren't the activation energies of diffusion. Climbing-image nudged elastic bands (NEBs) ran towards the likeliest neighbouring minima. A saddle was sought at each hump, and any that converged was relaxed down both sides, until saddles, or NEBs with no hump, joined the two ends, or a few rounds had run. The lowest hops found are given, with each sort of end in turn. Rates are from harmonic transition-state theory with quantum modes and no thermal expansion, times Skodje and Truhlar's tunnelling factor for a parabolic barrier. A prefactor is one saddle's rate divided by exp(−barrier/kT), so it includes the zero-point energy, which the barrier leaves out. Every method's rate has r²SCAN's prefactor, in which any other mode within 15 cm⁻¹ of zero counts as 15. The modes are the whole cell's, at the lower cutoff. Structures and charges are r²SCAN's. In, Ga and Zn count as bonded to O within 2.65, 2.35 and 2.5 Å, and to H within 2.45, 2.2 and 2.25. A bond to O is broken or made if it passes that by 0.15 Å on both sides. Coordinates are in Å from the O, the vacant site, the H or the middle of two H.", "film's_making": "The film is modelled by 8 cubic, periodic and stoichiometric cells of 168 atoms, with no surface and no hydrogen of their own. A learned potential cooled each from a melt, at 10 K/ps from 1,900 to 700 K, at no pressure. r²SCAN relaxed the cells to zero pressure, though a cube keeps a shear stress of about 1 GPa, and aged them: it put a vacancy (neutral, and +2) or a proton at each O, or a hydride beside each metal atom, relaxed, undid that and relaxed again, and kept any form that was over 0.04 eV lower with no O–O or metal–metal bond. A wider search can still find lower ones. A sputtered or ALD film isn't made so, and its structure may differ.", "known_errors": "At 34 sites r²SCAN's search was repeated with twice the effort and another seed. Of their 50 lowest barriers, 37 stayed within 0.05 eV. The rest moved by a median of 24%, and three several-fold, mostly as the defect began in another form. At the full cutoff and with opposite finite differences, 12 hops' r²SCAN prefactors moved by 0.08 of a decade (root mean square; 20%), but the harmonic approximation itself wasn't tested. Converged again in cells eight times as large, in r²SCAN at the lower cutoff, 61 barriers moved by 0.10 eV (root mean square; 12% of their mean), and most where the defect rearranges the film widely. Nine more had saddles whose filled level lay over r²SCAN's conduction edge or within 0.3 eV of it, and at least four of those ionised. Even with their electrons kept at the defect, the nine fell by 25% on average (17% in HSE06 at those structures), and two by over 75%. At the same structures, 31 r²SCAN barriers differed in VASP by 0.05 eV (root mean square; 6%). Against the RPA at the same structures, 36 barriers of defects with H were on average 12% lower in r²SCAN, and 7 to 8% in HSE06 and DD-PBE0, while HISS's scattered by 12%. For 24 of bare vacancies, the root mean square difference was 5% in HSE06 and DD-PBE0, 10% in r²SCAN and 14% in HISS. ", "lab_check": "We found no measured barrier or rate that is known to be this defect's, so these values are unchecked. Models of films' anneals and transistors' drift that were built on like calculations have missed their tests against measurements.", "cell": {"atoms": "In42 Ga14 Zn14 O98", "side_Å": 13.01, "film's_density_g/cm³": 6.27}, "site": "cell 1, site 124 (In3), an O that was chosen at random, apart from its cell's others", "charges": [{"charge": "+2", "start": {"vacant_O_site_in_the_perfect_film,_which_isn't_the_chosen_one": {"its_metals_(and_how_many_O_each_has)": "Zn at 1.98 Å (5 O), Zn at 2.05 Å (5 O), In at 2.08 Å (5 O), In at 2.46 Å (6 O)", "Bader_charge_e": -1.28, "electron's_potential_energy_over_the_mean_at_O_eV": 0.24}}, "search": "29 relaxations at neighbouring places, 64 NEBs and 65 saddles", "hops": [{"hop": "the vacancy moves", "saddles_on_the_way": 3, "film's_change": {"furthest_move": "O by 2.42 Å", "move_over_0.5_Å": "8 O and 3 In", "bonds_broken": "5 In–O and 2 Zn–O", "bonds_made": "6 In–O, 1 Ga–O and 3 Zn–O"}, "saddle": {"its_unstable_mode_moves_most": "O", "moving_O's_metals": "Zn at 1.91 Å (4 O), Zn at 2.11 Å (5 O), In at 2.16 Å (5 O)", "atoms_within_3.5_Å_of_the_moving_O_xyz": "O 0.00 0.00 0.00; Zn 0.95 -1.46 -0.77; Zn -1.66 -1.28 -0.28; In -0.76 1.96 0.51; O -2.44 0.69 0.05; In 0.61 1.38 -2.35; O 1.25 -2.31 0.97; In 0.82 -1.08 2.56; O 2.35 1.07 -1.34; O -0.51 -2.93 -0.97; O -1.18 2.41 -1.70; O 2.33 0.43 2.35; O 0.78 3.31 0.61", "imaginary_wavenumber_cm⁻¹": 148}, "end": {"metals_about_the_emptied_site": "In3Zn"}, "end_over_the_start_eV": {"r²SCAN": -0.24, "HSE06": -0.17, "DD-PBE0": -0.17, "HISS": -0.1, "HSE06, relaxed": -0.16}, "barrier_eV": {"r²SCAN": 0.54, "HSE06": 0.6, "DD-PBE0": 0.6, "HISS": 0.7, "HSE06, relaxed": 0.59}, "barrier's_range_across_methods": {"eV": 0.16, "percent_of_their_mean": 26}, "zero-point_change_eV": -0.05, "rates": {"100 °C": {"prefactor_THz": 180.0, "log10_of_the_rate_per_second": {"r²SCAN": 7.0, "HSE06": 6.2, "DD-PBE0": 6.1, "HISS": 4.8, "HSE06, relaxed": 6.2}, "range_in_decades": 2.1}, "250 °C": {"prefactor_THz": 160.0, "log10_of_the_rate_per_second": {"r²SCAN": 9.0, "HSE06": 8.5, "DD-PBE0": 8.4, "HISS": 7.5, "HSE06, relaxed": 8.5}, "range_in_decades": 1.5}, "400 °C": {"prefactor_THz": 150.0, "log10_of_the_rate_per_second": {"r²SCAN": 10.1, "HSE06": 9.7, "DD-PBE0": 9.7, "HISS": 9.0, "HSE06, relaxed": 9.7}, "range_in_decades": 1.2}}}, {"hop": "the vacancy moves", "saddles_on_the_way": 3, "at_the_highest": "a rearrangement on the way", "film's_change": {"furthest_move": "O by 1.75 Å", "move_over_0.5_Å": "10 O, 1 In and 2 Zn", "bonds_broken": "4 In–O and 3 Zn–O", "bonds_made": "6 In–O and 4 Zn–O"}, "saddle": {"its_unstable_mode_moves_most": "O", "moving_O's_metals": "In at 2.11 Å (5 O), In at 2.11 Å (6 O), In at 2.46 Å (6 O)", "atoms_within_3.5_Å_of_the_moving_O_xyz": "O 0.00 0.00 0.00; In -1.83 -0.11 -1.03; In 0.22 -0.74 1.96; In 2.40 -0.12 -0.53; Zn 0.90 2.25 0.68; Zn 0.16 -2.75 -0.49; O -0.70 0.94 -2.57; O 1.17 1.21 2.31; O 1.99 1.91 -0.74; O 2.39 -1.02 1.38; O 1.77 -2.04 -1.32; O -0.22 -2.73 1.35; O -1.80 -0.69 2.56; O -2.67 -1.82 -0.13; O -2.95 1.44 -0.05; Zn -1.84 2.49 1.17", "imaginary_wavenumber_cm⁻¹": 99}, "end": {"metals_about_the_emptied_site": "InZn3"}, "end_over_the_start_eV": {"r²SCAN": 0.21, "HSE06": 0.33, "DD-PBE0": 0.33, "HISS": 0.47, "HSE06, relaxed": 0.32}, "barrier_eV": {"r²SCAN": 0.58, "HSE06": 0.72, "DD-PBE0": 0.73, "HISS": 0.89, "HSE06, relaxed": 0.72}, "barrier's_range_across_methods": {"eV": 0.3, "percent_of_their_mean": 42}, "zero-point_change_eV": -0.06, "rates": {"100 °C": {"prefactor_THz": 270.0, "log10_of_the_rate_per_second": {"r²SCAN": 6.5, "HSE06": 4.7, "DD-PBE0": 4.6, "HISS": 2.4, "HSE06, relaxed": 4.8}, "range_in_decades": 4.1}, "250 °C": {"prefactor_THz": 230.0, "log10_of_the_rate_per_second": {"r²SCAN": 8.7, "HSE06": 7.5, "DD-PBE0": 7.3, "HISS": 5.8, "HSE06, relaxed": 7.5}, "range_in_decades": 2.9}, "400 °C": {"prefactor_THz": 210.0, "log10_of_the_rate_per_second": {"r²SCAN": 10.0, "HSE06": 9.0, "DD-PBE0": 8.9, "HISS": 7.7, "HSE06, relaxed": 9.0}, "range_in_decades": 2.3}}}, {"hop": "the vacancy moves", "saddles_on_the_way": 4, "film's_change": {"furthest_move": "O by 2.55 Å", "move_over_0.5_Å": "10 O, 2 In and 1 Zn", "bonds_broken": "6 In–O and 2 Zn–O", "bonds_made": "4 In–O and 4 Zn–O"}, "saddle": {"its_unstable_mode_moves_most": "O", "moving_O's_metals": "In at 1.99 Å (5 O), In at 2.05 Å (5 O)", "atoms_within_3.5_Å_of_the_moving_O_xyz": "O 0.00 0.00 0.00; In 1.09 1.14 1.21; In -0.56 -1.86 0.68; In -2.20 1.10 0.98; O -2.47 -0.94 0.67; O 1.44 2.21 -0.93; O -0.04 -2.63 -1.13; Zn 1.57 0.80 -2.28; O -0.57 2.55 1.23; O -2.08 1.77 -1.16; O 0.65 0.19 3.00; O -0.19 0.06 -3.12; Ga -1.89 0.69 -2.63; Zn -0.19 -1.85 -2.86; O 1.02 -2.73 1.82", "imaginary_wavenumber_cm⁻¹": 123}, "end": {"metals_about_the_emptied_site": "In3"}, "end_over_the_start_eV": {"r²SCAN": -0.32, "HSE06": -0.17, "DD-PBE0": -0.16, "HISS": 0.03, "HSE06, relaxed": -0.18}, "barrier_eV": {"r²SCAN": 0.71, "HSE06": 0.86, "DD-PBE0": 0.87, "HISS": 1.08, "HSE06, relaxed": 0.85}, "barrier's_range_across_methods": {"eV": 0.36, "percent_of_their_mean": 42}, "zero-point_change_eV": -0.08, "other_saddles_that_slow_it": [{"over_r²SCAN's_highest_eV": {"r²SCAN": -0.09, "HSE06": -0.13, "DD-PBE0": -0.13, "HISS": -0.16}, "imaginary_wavenumber_cm⁻¹": 80, "zero-point_change_eV": -0.08, "prefactor_THz": {"100 °C": 460.0, "250 °C": 360.0, "400 °C": 320.0}}, {"over_r²SCAN's_highest_eV": {"r²SCAN": -0.1, "HSE06": -0.18, "DD-PBE0": -0.19, "HISS": -0.3}, "imaginary_wavenumber_cm⁻¹": 44, "zero-point_change_eV": -0.05, "prefactor_THz": {"100 °C": 100.0, "250 °C": 86.0, "400 °C": 81.0}}], "rates": {"100 °C": {"prefactor_THz": 970.0, "log10_of_the_rate_per_second": {"r²SCAN": 5.1, "HSE06": 3.3, "DD-PBE0": 3.2, "HISS": 0.4, "HSE06, relaxed": 3.5}, "range_in_decades": 4.7}, "250 °C": {"prefactor_THz": 760.0, "log10_of_the_rate_per_second": {"r²SCAN": 7.7, "HSE06": 6.5, "DD-PBE0": 6.4, "HISS": 4.5, "HSE06, relaxed": 6.6}, "range_in_decades": 3.2}, "400 °C": {"prefactor_THz": 680.0, "log10_of_the_rate_per_second": {"r²SCAN": 9.0, "HSE06": 8.2, "DD-PBE0": 8.1, "HISS": 6.7, "HSE06, relaxed": 8.3}, "range_in_decades": 2.3}}, "notes": ["Its rates count the other saddles given too, while the barrier and the prefactor beside them are those of r²SCAN's highest alone. A height over it is from single points at both saddles, as the search left them, with spin tested only at a narrow gap. Relaxed HSE06 takes HSE06's."]}]}, {"charge": "0", "start": {"vacant_O_site_in_the_perfect_film": {"its_metals_(and_how_many_O_each_has)": "In at 2.06 Å (5 O), In at 2.06 Å (5 O), In at 2.17 Å (6 O)", "Bader_charge_e": -1.26, "electron's_potential_energy_over_the_mean_at_O_eV": 0.01}, "trapped_electrons": {"of_the_highest_filled_level": "In with 4 O has 18% (and gains 0.54 e), In with 4 O has 18% (and gains 0.56 e)", "closest_of_those_metals": "In–In at 2.80 Å, against 3.27 in the perfect film"}}, "search": "14 relaxations at neighbouring places, 17 NEBs and 17 saddles", "ionising": "It can give electrons to the conduction band. In r²SCAN the lowest such way found has its top 0.70 eV over the start. That is only an upper bound, and has no rate, since the band lies well over its true edge at this k-point. That way is lower than any hop that was found at this charge, so in r²SCAN it would probably ionise first.", "hops": [{"hop": "the vacancy moves", "saddles_on_the_way": 1, "film's_change": {"furthest_move": "O by 2.34 Å", "move_over_0.5_Å": "1 O", "bonds_broken": "2 In–O", "bonds_made": "2 In–O"}, "saddle": {"its_unstable_mode_moves_most": "O", "moving_O's_metals": "In at 2.15 Å (5 O), In at 2.20 Å (5 O), In at 2.27 Å (5 O)", "atoms_within_3.5_Å_of_the_moving_O_xyz": "O 0.00 0.00 0.00; In 0.89 -1.40 1.37; In 0.77 -0.93 -1.84; In 1.43 1.76 0.05; In -2.25 -0.40 -1.49; O 2.21 -1.73 -0.37; O 2.15 0.78 -1.73; O -2.11 1.44 1.39; In -0.49 1.78 2.66; O -0.42 -1.44 3.11", "imaginary_wavenumber_cm⁻¹": 185}, "end": {"trapped_electrons": {"of_the_highest_filled_level": "In with 4 O has 16% (and gains 0.54 e), In with 5 O has 10% (and gains 0.33 e), In with 4 O has 8% (and gains 0.30 e)", "closest_of_those_metals": "In–In at 2.95 Å, against 3.24 in the perfect film"}, "metals_about_the_emptied_site": "In3"}, "end_over_the_start_eV": {"r²SCAN": 0.42, "HSE06": 0.49, "DD-PBE0": 0.51, "HISS": 0.72, "HSE06, relaxed": 0.49}, "barrier_eV": {"r²SCAN": 1.32, "HSE06": 1.6, "DD-PBE0": 1.71, "HISS": 2.24, "HSE06, relaxed": 1.58}, "barrier's_range_across_methods": {"eV": 0.92, "percent_of_their_mean": 54}, "zero-point_change_eV": -0.1, "rates": {"100 °C": {"prefactor_THz": 850.0, "log10_of_the_rate_per_second": {"DD-PBE0": -8.1, "HISS": -15.3}, "range_in_decades": 7.2}, "250 °C": {"prefactor_THz": 570.0, "log10_of_the_rate_per_second": {"DD-PBE0": -1.7, "HISS": -6.8}, "range_in_decades": 5.2}, "400 °C": {"prefactor_THz": 480.0, "log10_of_the_rate_per_second": {"DD-PBE0": 1.9, "HISS": -2.1}, "range_in_decades": 4.0}}, "notes": ["At the saddle, in r²SCAN, HSE06 and relaxed HSE06, the highest filled level lies over the conduction edge or within 0.3 eV of it, so in a larger cell the band may take its electrons."]}], "notes": ["Its first way out only rearranged the O about it, while its electrons stayed on the same two metals. The search went on past such minima, and counted them as its own site."]}], "note_on_the_runs": "A run of rough relaxations has up to four, with the time of all and the steps of the longest.", "run_times": ["rough r²SCAN relaxations of a search, in our DFT code, 15 runs (167 atoms): 66 to 497 s each on 8 vCPUs (AMD EPYC).", "rough r²SCAN bands, with their saddles and descents, in our DFT code, 76 runs (167 atoms): 118 to 2,146 s each on 8 vCPUs (AMD EPYC, Intel Xeon).", "r²SCAN saddle search and single point, in our DFT code, 5 runs (167 atoms): 186 to 423 s each on 8 vCPUs (AMD EPYC).", "single points in HSE06, DD-PBE0, HISS, with the search for lower states, in our DFT code, 6 runs (167 atoms): 36 to 52 s each on one H200.", "HSE06 saddle search and single point, in our DFT code, 3 runs (167 atoms): 28 to 34 s each on one H200.", "r²SCAN relaxation and single point, in our DFT code, 4 runs (167 atoms): 158 to 283 s each on 8 vCPUs (AMD EPYC).", "HSE06 relaxation and single point, in our DFT code, 3 runs (167 atoms): 28 to 35 s each on one H200.", "the whole cell's rough r²SCAN force constants, by finite differences, in our DFT code, 5 runs (167 atoms): 162 to 258 s each on one H200.", "rough r²SCAN bands, with their saddles and descents, in our DFT code, 5 runs (167 atoms): 26 to 50 s each on one H100.", "single points in HSE06, DD-PBE0, HISS, with the search for lower states, in our DFT code, 2 runs (167 atoms): 63 to 129 s each on one H100.", "HSE06 saddle search and single point, in our DFT code (167 atoms): 35 s on one H100.", "HSE06 relaxation and single point, in our DFT code (167 atoms): 35 s on one H100.", "the whole cell's rough r²SCAN force constants, by finite differences, in our DFT code, 3 runs (167 atoms): 165 to 195 s each on one H100.", "single points in r²SCAN, HSE06, DD-PBE0, HISS, with the search for lower states, in our DFT code, 3 runs (167 atoms): 41 to 72 s each on one H100."]}